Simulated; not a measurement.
{"material": "Pm-3m MgAu(110) on P6₃mc BeO(11-20)", "family": "metals on semiconductors and insulators", "design": {"substrate": "BeO", "film": "MgAu", "fit": 1}, "method": "One abrupt interface between two stoichiometric slabs in vacuum, at 0 K, with the film strained to the substrate. Indices are on the axes of each space group's standard setting. Each crystal was relaxed beforehand in r²SCAN+rVV10 in VASP. The learned potential PET-MAD ranked its faces and endings, and with D3 chose the arrangement, and but for magnetic metals and some other magnets set the film's thinning and inner displacements and each slab's far face, which DFT holds as they are. r²SCAN+rVV10 in our DFT code (PAW, 480 eV, dipole correction) relaxed up to 6 Å on each side of the interface, and the same atoms of each slab alone, for up to three pairs of endings. The values are those of the pair with the highest work of separation less the cost of its two cuts, which is the potential's less what the bare slabs gain in DFT. Band edges are those of the unstrained bulk crystals in HSE06, plus any spin–orbit shift from r²SCAN in VASP, lined up by the atoms' potentials in each slab's middle, and followed to the interface along any field there.", "check_against_measurements": {"summary": "The barriers were compared with published measurements on 249 pairs, whatever face was measured and with a pair's two barriers related by its measured gap, and were 0.45 eV off for electrons and 0.53 for holes (root mean square), with the largest misses on wide gaps. Their differences between two substrates under one metal beat predicting none, though for electrons only narrowly without the gaps of over 5 eV, but those between two metals on one substrate didn't: they were 0.44 eV off against 0.38, though 70% of those measured at 0.2 eV or more had the right sign. The works were compared with those of 62 pairs, mostly from liquid drops on ceramics or glass and then raised by 28% (the median by which the solid metals' calculated surface energies exceed their liquids' measured surface tensions), and were 0.76 J/m² too high on average, most of all on nitrides, SiC and diamond, and their differences were worse than predicting none (1.04 against 0.54 J/m²). The dipole is unchecked. Where two metals' barriers were calculated to differ by 0.65 eV or more, the measured difference was typically a third of that, so a ranking of metals is the calculation's, and may not hold in real contacts. The 25 electron barriers that were calculated at 0.6 eV or less, with 1.5 eV or more for holes, were 0.5 eV too low on average. About a fifth of the library was added after this comparison: most of its magnets, ordered alloys and semimetals, every crystal of over 24 atoms, and those with Pr, Nd or a noble gas. Eleven electron barriers with those metals, seven of them Cr's, were then 0.77 eV off, or 0.43 without Cr on BN, which was 2.2 eV too low. Three more were stopped unfinished.", "properties": {"electron barrier": {"bar": "missed, with an error in a change of substrate of 0.63 eV, against a bar of 0.40 and 1.31 for predicting no change", "least_change_taken_as_resolved": "0.65 eV"}, "hole barrier": {"bar": "missed, with an error in a change of substrate of 0.80 eV, against a bar of 0.40 and 1.71 for predicting no change", "least_change_taken_as_resolved": "0.8 eV"}}, "failed": {"a barrier's change between two metals on one substrate": "an error of 0.44 eV, against a bar of 0.40 and 0.38 for predicting no change", "work of separation": "an error in a change of 1.04 J/m², against a bar of 0.45 and 0.54 for predicting no change"}}, "known_limit": "Against measurements of liquid metals on crystals with a gap, this method's works of separation did worse than predicting no change. They are those of ideal, clean faces, and can be many times the measured ones, above all on diamond, SiC and nitrides.", "warnings": ["Nothing tests how far the two crystals would react in time, or whether this interface could be grown. Other faces, endings or oxygen contents can give very different values."], "substrate": {"formula": "BeO", "space_group": "P6_3mc", "lattice_lengths_A": [2.689, 2.689, 4.366], "face": "(11-20)", "cells_in_the_ending": 1, "outer_planes_before_relaxing": "Be₂O₂, Be₂O₂ at 1.3 Å, Be₂O₂ at 2.7 Å", "on_the_relaxed_bare_face": "each element's outermost atom lies at a depth of 0.0 Å for O and 0.2 Å for Be", "hse06_gap_eV": 9.59, "r2scan_rvv10_gap_without_spin_orbit_coupling_eV": 8.51, "spin_orbit_coupling_included": false, "bare_ionisation_energy_eV": 8.56, "bare_electron_affinity_eV": -1.03}, "film": {"formula": "MgAu", "space_group": "Pm-3m", "lattice_lengths_A": [3.253, 3.253, 3.253], "face": "(110)", "cells_in_the_ending": 1, "outer_planes_before_relaxing": "MgAu, MgAu at 2.3 Å", "on_the_relaxed_bare_face": "each element's outermost atom lies at a depth of 0.0 Å for Mg and 0.1 Å for Au", "note": "The lattice lengths are the unstrained crystal's, and the bare levels the strained film's.", "bare_work_function_eV": 4.13}, "fit": "4 cells of MgAu(110) on 3 of BeO(11-20), with [1-10] along [1-100], in 61.0 Å² and 184 atoms; the film is strained by +1.2% and +0.7% in the plane and −0.5% along its normal", "values": {"electron_barrier_eV": 4.38, "hole_barrier_eV": 5.22, "work_of_separation_J_per_m2": 0.46, "shortest_distance_across_A": 2.15, "interface_dipole_eV": 0.79}, "standard_errors": {}, "definitions": {"electron_barrier_eV": "The substrate's conduction edge less the Fermi level.", "hole_barrier_eV": "The Fermi level less the substrate's valence edge.", "work_of_separation_J_per_m2": "The energy to part the interface into two relaxed slabs, with the film still strained.", "shortest_distance_across_A": "The shortest distance between an atom of the substrate and one of the film.", "interface_dipole_eV": "How far joining raises the film's levels against the substrate's, from where a common vacuum level puts them."}, "search": ["the learned potential PET-MAD, with D3's dispersion, relaxed 32 placings, and has a work of separation of 0.89 J/m² for this one", "BeO ends, before relaxing and in one cell of its face, in Be₂O₂, Be₂O₂ at 1.3 Å, Be₂O₂ at 2.7 Å", "MgAu ends, before relaxing and in one cell of its face, in MgAu, MgAu at 2.3 Å"], "other_endings": [], "bonding": "shortest distance across 2.15 Å (Mg–O, the film's atom first); contacts within 1.17 times their covalent radii and 0.7 Å of both atoms' shortest: Mg–O 4.9 per nm² at 2.15–2.42 Å, Au–Be 1.6 per nm² at 2.64 Å, Mg–Be 1.6 per nm² at 2.73 Å", "structure": {"cell_A": [[0.0, 4.657, 0.0], [-13.099, 0.0, 0.0], [0.0, 0.0, 40.32]], "symbols": "Be Be O O Be Be O O Be Be O O Be Be O O Be Be O O Be Be O O Be Be O O Be Be O O Be Be O O Be Be O O Be Be O O Be Be O O Be Be O O Be Be O O Be Be O O Be Be O O Be Be O O Be Be O O Be Be O O Be Be O O Be Be O O Be Be O O Be Be O O Be Be O O Be Be O O Be Be O O Be Be O O Be Be O O Be Be O O Be Be O O Be Be O O Be Be O O Be Be O O Be Be O O Be Be O O Be Be O O Mg Au Mg Au Mg Au Mg Au Mg Au Mg Au Mg Au Mg Au Mg Au Mg Au Mg Au Mg Au Mg Au Mg Au Mg Au Mg Au Mg Au Mg Au Mg Au Mg Au", "substrate_atoms": 144, "positions_from_the_learned_potential_A": [[-4.47, 0.61, 7.21], [-6.66, 4.05, 7.21], [-5.98, 0.76, 7.03], [-8.16, 3.9, 7.03], [-4.36, 3.09, 8.3], [-6.55, 1.57, 8.3], [-6.01, 3.11, 8.33], [-8.19, 1.55, 8.33], [-4.37, 0.77, 9.7], [-6.55, 3.89, 9.7], [-6.02, 0.78, 9.69], [-8.2, 3.88, 9.69], [-4.37, 3.1, 11.02], [-6.55, 1.55, 11.02], [-6.02, 3.1, 11.02], [-8.2, 1.55, 11.02], [-4.37, 0.78, 12.37], [-6.55, 3.88, 12.37], [-6.02, 0.78, 12.37], [-8.2, 3.88, 12.37], [-4.37, 3.1, 13.71], [-6.55, 1.55, 13.71], [-6.02, 3.1, 13.71], [-8.2, 1.55, 13.71], [-4.37, 0.78, 15.06], [-6.55, 3.88, 15.06], [-6.02, 0.78, 15.06], [-8.2, 3.88, 15.06], [-4.37, 3.1, 16.4], [-6.55, 1.55, 16.4], [-6.02, 3.1, 16.4], [-8.2, 1.55, 16.4], [-4.36, 0.77, 17.72], [-6.55, 3.88, 17.71], [-6.01, 0.77, 17.75], [-8.19, 3.89, 17.76], [-4.37, 3.1, 19.05], [-6.55, 1.57, 19.02], [-6.01, 3.11, 19.07], [-8.19, 1.56, 19.11], [-4.38, 0.76, 20.44], [-6.54, 3.9, 20.41], [-6.02, 0.77, 20.42], [-8.18, 3.9, 20.45], [-4.44, 3.03, 21.63], [-6.65, 1.73, 21.47], [-5.97, 3.07, 21.68], [-8.16, 1.59, 21.8], [-0.11, 0.61, 7.21], [-2.29, 4.05, 7.21], [-1.61, 0.76, 7.03], [-3.79, 3.9, 7.03], [-13.1, 3.09, 8.3], [-2.18, 1.57, 8.3], [-1.65, 3.11, 8.33], [-3.83, 1.55, 8.33], [-0.0, 0.77, 9.7], [-2.19, 3.89, 9.7], [-1.65, 0.78, 9.69], [-3.83, 3.88, 9.69], [-0.0, 3.1, 11.02], [-2.18, 1.55, 11.02], [-1.65, 3.1, 11.02], [-3.83, 1.55, 11.02], [-0.0, 0.78, 12.37], [-2.18, 3.88, 12.37], [-1.65, 0.78, 12.37], [-3.83, 3.88, 12.37], [-0.0, 3.1, 13.71], [-2.18, 1.55, 13.71], [-1.65, 3.1, 13.71], [-3.83, 1.55, 13.71], [-0.0, 0.78, 15.06], [-2.18, 3.88, 15.06], [-1.65, 0.78, 15.06], [-3.83, 3.88, 15.06], [-0.0, 3.1, 16.4], [-2.18, 1.55, 16.4], [-1.65, 3.1, 16.4], [-3.83, 1.55, 16.4], [-0.0, 0.77, 17.73], [-2.18, 3.88, 17.72], [-1.64, 0.77, 17.75], [-3.83, 3.88, 17.76], [-0.01, 3.1, 19.08], [-2.18, 1.55, 19.04], [-1.65, 3.1, 19.09], [-3.82, 1.55, 19.11], [-13.09, 0.75, 20.49], [-2.17, 3.87, 20.44], [-1.64, 0.75, 20.46], [-3.82, 3.89, 20.46], [-0.08, 3.0, 21.73], [-2.34, 1.69, 21.49], [-1.62, 3.0, 21.7], [-3.86, 1.56, 21.8], [-8.84, 0.61, 7.21], [-11.02, 4.05, 7.21], [-10.34, 0.76, 7.03], [-12.53, 3.9, 7.03], [-8.73, 3.09, 8.3], [-10.91, 1.57, 8.3], [-10.38, 3.11, 8.33], [-12.56, 1.55, 8.33], [-8.74, 0.77, 9.7], [-10.92, 3.89, 9.7], [-10.38, 0.78, 9.69], [-12.57, 3.88, 9.69], [-8.73, 3.1, 11.02], [-10.92, 1.55, 11.02], [-10.38, 3.1, 11.02], [-12.57, 1.55, 11.02], [-8.73, 0.78, 12.37], [-10.92, 3.88, 12.37], [-10.38, 0.78, 12.37], [-12.57, 3.88, 12.37], [-8.73, 3.1, 13.71], [-10.92, 1.55, 13.71], [-10.38, 3.1, 13.71], [-12.57, 1.55, 13.71], [-8.73, 0.78, 15.06], [-10.92, 3.88, 15.06], [-10.38, 0.78, 15.06], [-12.57, 3.88, 15.06], [-8.73, 3.1, 16.4], [-10.92, 1.55, 16.4], [-10.38, 3.1, 16.4], [-12.57, 1.55, 16.4], [-8.73, 0.78, 17.72], [-10.92, 3.88, 17.71], [-10.38, 0.77, 17.74], [-12.56, 3.88, 17.77], [-8.75, 3.11, 19.04], [-10.93, 1.56, 19.01], [-10.39, 3.11, 19.07], [-12.56, 1.55, 19.13], [-8.73, 0.76, 20.43], [-10.92, 3.91, 20.41], [-10.35, 0.77, 20.39], [-12.56, 3.88, 20.5], [-8.81, 3.02, 21.6], [-10.99, 1.75, 21.39], [-10.33, 3.08, 21.65], [-12.45, 1.57, 21.82], [-8.25, 1.42, 33.29], [-9.88, 3.75, 33.14], [-8.25, 3.75, 30.96], [-9.89, 1.42, 30.96], [-8.24, 1.42, 28.68], [-9.88, 3.75, 28.68], [-8.23, 3.73, 26.4], [-9.92, 1.4, 26.19], [-8.26, 1.3, 23.88], [-9.85, 3.71, 24.27], [-11.52, 1.42, 33.29], [-0.06, 3.75, 33.14], [-11.52, 3.75, 30.96], [-0.06, 1.42, 30.96], [-11.52, 1.42, 28.68], [-0.06, 3.75, 28.68], [-11.49, 3.72, 26.43], [-13.08, 1.39, 26.46], [-11.78, 1.34, 23.94], [-0.1, 3.71, 24.34], [-1.7, 1.42, 33.29], [-3.33, 3.75, 33.14], [-1.7, 3.75, 30.96], [-3.34, 1.42, 30.96], [-1.7, 1.42, 28.68], [-3.33, 3.75, 28.68], [-1.71, 3.72, 26.51], [-3.42, 1.4, 26.44], [-1.69, 1.36, 24.38], [-3.32, 3.69, 24.31], [-4.97, 1.42, 33.29], [-6.61, 3.75, 33.14], [-4.97, 3.75, 30.96], [-6.61, 1.42, 30.96], [-4.97, 1.42, 28.68], [-6.61, 3.75, 28.68], [-5.0, 3.73, 26.42], [-6.58, 1.41, 26.18], [-4.74, 1.31, 23.88], [-6.6, 3.73, 24.25]], "relaxed_positions_A": [[-4.47, 0.61, 7.21], [-6.66, 4.05, 7.21], [-5.98, 0.76, 7.03], [-8.16, 3.9, 7.03], [-4.36, 3.09, 8.3], [-6.55, 1.57, 8.3], [-6.01, 3.11, 8.33], [-8.19, 1.55, 8.33], [-4.37, 0.77, 9.7], [-6.55, 3.89, 9.7], [-6.02, 0.78, 9.69], [-8.2, 3.88, 9.69], [-4.37, 3.1, 11.02], [-6.55, 1.55, 11.02], [-6.02, 3.1, 11.02], [-8.2, 1.55, 11.02], [-4.37, 0.78, 12.37], [-6.55, 3.88, 12.37], [-6.02, 0.78, 12.37], [-8.2, 3.88, 12.37], [-4.37, 3.1, 13.71], [-6.55, 1.55, 13.71], [-6.02, 3.1, 13.71], [-8.2, 1.55, 13.71], [-4.37, 0.78, 15.06], [-6.55, 3.88, 15.06], [-6.02, 0.78, 15.06], [-8.2, 3.88, 15.06], [-4.37, 3.1, 16.4], [-6.55, 1.55, 16.4], [-6.02, 3.1, 16.4], [-8.2, 1.55, 16.4], [-4.36, 0.77, 17.75], [-6.55, 3.88, 17.74], [-6.01, 0.78, 17.74], [-8.2, 3.88, 17.75], [-4.36, 3.1, 19.09], [-6.55, 1.56, 19.05], [-6.01, 3.11, 19.06], [-8.2, 1.56, 19.1], [-4.38, 0.76, 20.47], [-6.54, 3.88, 20.44], [-6.02, 0.77, 20.42], [-8.19, 3.89, 20.45], [-4.42, 3.04, 21.7], [-6.64, 1.7, 21.53], [-5.97, 3.06, 21.67], [-8.16, 1.59, 21.8], [-0.11, 0.61, 7.21], [-2.29, 4.05, 7.21], [-1.61, 0.76, 7.03], [-3.79, 3.9, 7.03], [-13.1, 3.09, 8.3], [-2.18, 1.57, 8.3], [-1.65, 3.11, 8.33], [-3.83, 1.55, 8.33], [-0.0, 0.77, 9.7], [-2.19, 3.89, 9.7], [-1.65, 0.78, 9.69], [-3.83, 3.88, 9.69], [-0.0, 3.1, 11.02], [-2.18, 1.55, 11.02], [-1.65, 3.1, 11.02], [-3.83, 1.55, 11.02], [-0.0, 0.78, 12.37], [-2.18, 3.88, 12.37], [-1.65, 0.78, 12.37], [-3.83, 3.88, 12.37], [-0.0, 3.1, 13.71], [-2.18, 1.55, 13.71], [-1.65, 3.1, 13.71], [-3.83, 1.55, 13.71], [-0.0, 0.78, 15.06], [-2.18, 3.88, 15.06], [-1.65, 0.78, 15.06], [-3.83, 3.88, 15.06], [-0.0, 3.1, 16.4], [-2.18, 1.55, 16.4], [-1.65, 3.1, 16.4], [-3.83, 1.55, 16.4], [-0.0, 0.77, 17.76], [-2.18, 3.87, 17.75], [-1.65, 0.77, 17.74], [-3.83, 3.88, 17.75], [-0.01, 3.1, 19.12], [-2.18, 1.55, 19.07], [-1.65, 3.1, 19.07], [-3.83, 1.54, 19.1], [-13.09, 0.75, 20.53], [-2.17, 3.86, 20.47], [-1.65, 0.74, 20.45], [-3.82, 3.88, 20.45], [-0.07, 3.01, 21.8], [-2.33, 1.67, 21.53], [-1.62, 3.0, 21.68], [-3.85, 1.56, 21.78], [-8.84, 0.61, 7.21], [-11.02, 4.05, 7.21], [-10.34, 0.76, 7.03], [-12.53, 3.9, 7.03], [-8.73, 3.09, 8.3], [-10.91, 1.57, 8.3], [-10.38, 3.11, 8.33], [-12.56, 1.55, 8.33], [-8.74, 0.77, 9.7], [-10.92, 3.89, 9.7], [-10.38, 0.78, 9.69], [-12.57, 3.88, 9.69], [-8.73, 3.1, 11.02], [-10.92, 1.55, 11.02], [-10.38, 3.1, 11.02], [-12.57, 1.55, 11.02], [-8.73, 0.78, 12.37], [-10.92, 3.88, 12.37], [-10.38, 0.78, 12.37], [-12.57, 3.88, 12.37], [-8.73, 3.1, 13.71], [-10.92, 1.55, 13.71], [-10.38, 3.1, 13.71], [-12.57, 1.55, 13.71], [-8.73, 0.78, 15.06], [-10.92, 3.88, 15.06], [-10.38, 0.78, 15.06], [-12.57, 3.88, 15.06], [-8.73, 3.1, 16.4], [-10.92, 1.55, 16.4], [-10.38, 3.1, 16.4], [-12.57, 1.55, 16.4], [-8.73, 0.78, 17.75], [-10.92, 3.88, 17.74], [-10.38, 0.77, 17.73], [-12.57, 3.88, 17.76], [-8.74, 3.11, 19.08], [-10.92, 1.56, 19.04], [-10.39, 3.11, 19.06], [-12.56, 1.54, 19.11], [-8.72, 0.77, 20.47], [-10.93, 3.89, 20.44], [-10.36, 0.76, 20.39], [-12.56, 3.88, 20.49], [-8.8, 3.04, 21.67], [-10.98, 1.72, 21.45], [-10.33, 3.06, 21.63], [-12.46, 1.56, 21.81], [-8.26, 1.4, 33.4], [-9.89, 3.73, 33.26], [-8.26, 3.73, 31.07], [-9.9, 1.4, 31.07], [-8.26, 1.4, 28.79], [-9.89, 3.73, 28.79], [-8.24, 3.76, 26.5], [-9.91, 1.44, 26.33], [-8.27, 1.35, 23.93], [-9.8, 3.75, 24.31], [-11.53, 1.4, 33.4], [-0.07, 3.73, 33.26], [-11.53, 3.73, 31.07], [-0.07, 1.4, 31.07], [-11.53, 1.4, 28.79], [-0.07, 3.73, 28.79], [-11.51, 3.74, 26.5], [-13.11, 1.41, 26.55], [-11.74, 1.38, 24.05], [-0.1, 3.74, 24.33], [-1.71, 1.4, 33.4], [-3.34, 3.73, 33.26], [-1.71, 3.73, 31.07], [-3.35, 1.4, 31.07], [-1.71, 1.4, 28.79], [-3.34, 3.73, 28.79], [-1.72, 3.74, 26.57], [-3.42, 1.42, 26.53], [-1.7, 1.4, 24.44], [-3.37, 3.71, 24.31], [-4.98, 1.4, 33.4], [-6.62, 3.73, 33.26], [-4.98, 3.73, 31.07], [-6.62, 1.4, 31.07], [-4.98, 1.4, 28.79], [-6.62, 3.73, 28.79], [-5.0, 3.76, 26.5], [-6.6, 1.46, 26.32], [-4.78, 1.34, 24.0], [-6.63, 3.78, 24.31]], "largest_force_eV_per_A": 0.051}, "run_times": ["structure search with the learned potential PET-MAD and D3 (184 atoms): 399 s on 16 vCPUs (AMD EPYC).", "r²SCAN+rVV10 potentials and edges of a bulk crystal in our DFT code (4 atoms): 3 s on 16 vCPUs (AMD EPYC).", "HSE06 band edges of a bulk crystal in our DFT code (4 atoms): 4 s on 16 vCPUs (AMD EPYC).", "r²SCAN+rVV10 relaxation of a slab in our DFT code, 3 runs (40 to 184 atoms): 24 to 797 s each on 16 vCPUs (Intel Xeon).", "r²SCAN+rVV10 single point of a slab in our DFT code, 3 runs (40 to 184 atoms): 28 to 418 s each on 16 vCPUs (AMD EPYC, Intel Xeon)."]}